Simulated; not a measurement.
{"film": "amorphous In–Ga oxide (In:Ga = 1:2)", "defect": "one H in an oxygen vacancy", "series": "Single H atoms in oxygen vacancies in amorphous In–Ga oxide (In:Ga = 1:2), from site to site", "method": "Plane-wave PAW DFT in our DFT code, at the one k-point (¼, ¼, ¼) and at the film's own fixed lattice. r²SCAN found the structures, with the middle of a smooth cutoff at 330 eV in the searches and then at 540 eV. HSE06, DD-PBE0 and HISS are single points at those structures, at 510 eV. DD-PBE0 has 1/ε∞ = 0.284 of exact exchange, by the film's calculated ε∞, and HISS is a double range-separated hybrid. An even number of electrons was relaxed without spin, and then tested for a lower magnetic state in r²SCAN, but in the hybrids only at saddles with a narrow gap. \"HSE06, relaxed\" is no single point, but has each structure converged again in HSE06. At each charge DFT relaxed starting structures about the site, and for a full shell that stayed there a learned potential proposed more. The lowest form at the site was taken, which needn't be the lowest in the cell. Where hops were searched, it then settled, step by step, into any lower minimum that it reaches with its electrons kept, either over less than 0.2 eV or, if that minimum is no hop away, by a way no higher than its lowest hop. Values are for the settled form unless they say otherwise. Only forms with the H on metal were searched, and a hydroxyl beside trapped electrons may lie lower. Further electrons count as the defect's if a metal within 4.2 Å of the H has a good share of them, so their trap may be a new bond beside it. Some starts at −1 moved metals or an O by 1 to 3 Å to make room for one, and how fast such a form arises is unknown. The learned potential followed up only the first round of those starts, and only where that gave a new or lower form. A hop moves an O or H by over 1.5 Å to another site, or changes what an H is bonded to. It keeps any trapped electrons at every minimum and saddle on its way, and in r²SCAN has a barrier back of at least 0.15 eV. Its barrier is r²SCAN's highest saddle over the start, with no zero-point energy or correction for images. Where it has several, those within 0.1 eV of that one were tested too, and some lower ones, as where its prefactor is large. Its rate adds the waiting time over any of them that lengthens the wait by a quarter or more in some method. An untested one may still be the slowest. A rate is along that one way, and counts no time in any minimum but the start. A hop's end may fall further. A single hop may be undone, so these aren't the activation energies of diffusion. Climbing-image nudged elastic bands (NEBs) ran towards the likeliest neighbouring minima. A saddle was sought at each hump, and any that converged was relaxed down both sides, until saddles, or NEBs with no hump, joined the two ends, or a few rounds had run. The lowest hops found are given, with each sort of end in turn. Rates are from harmonic transition-state theory with quantum modes and no thermal expansion, times Skodje and Truhlar's tunnelling factor for a parabolic barrier. A prefactor is one saddle's rate divided by exp(−barrier/kT), so it includes the zero-point energy, which the barrier leaves out. Every method's rate has r²SCAN's prefactor, in which any other mode within 15 cm⁻¹ of zero counts as 15. The modes are the whole cell's, at the lower cutoff. Structures and charges are r²SCAN's. In, Ga and Zn count as bonded to O within 2.65, 2.35 and 2.5 Å, and to H within 2.45, 2.2 and 2.25. A bond to O is broken or made if it passes that by 0.15 Å on both sides. Coordinates are in Å from the O, the vacant site, the H or the middle of two H.", "film's_making": "The film is modelled by 8 cubic, periodic and stoichiometric cells of 180 atoms, with no surface and no hydrogen of their own. A learned potential cooled each from a melt, at 10 K/ps from 1,900 to 700 K, at no pressure. r²SCAN relaxed the cells to zero pressure, though a cube keeps a shear stress of about 1 GPa, and aged them: it put a vacancy (neutral, and +2) or a proton at each O, or a hydride beside each metal atom, relaxed, undid that and relaxed again, and kept any form that was over 0.04 eV lower with no O–O or metal–metal bond. A wider search can still find lower ones. A sputtered or ALD film isn't made so, and its structure may differ.", "known_errors": "At 34 sites r²SCAN's search was repeated with twice the effort and another seed. Of their 50 lowest barriers, 37 stayed within 0.05 eV. The rest moved by a median of 24%, and three several-fold, mostly as the defect began in another form. At the full cutoff and with opposite finite differences, 12 hops' r²SCAN prefactors moved by 0.08 of a decade (root mean square; 20%), but the harmonic approximation itself wasn't tested. Converged again in cells eight times as large, in r²SCAN at the lower cutoff, 61 barriers moved by 0.10 eV (root mean square; 12% of their mean), and most where the defect rearranges the film widely. Nine more had saddles whose filled level lay over r²SCAN's conduction edge or within 0.3 eV of it, and at least four of those ionised. Even with their electrons kept at the defect, the nine fell by 25% on average (17% in HSE06 at those structures), and two by over 75%. At the same structures, 31 r²SCAN barriers differed in VASP by 0.05 eV (root mean square; 6%). Against the RPA at the same structures, 36 barriers of defects with H were on average 12% lower in r²SCAN, and 7 to 8% in HSE06 and DD-PBE0, while HISS's scattered by 12%. For 24 of bare vacancies, the root mean square difference was 5% in HSE06 and DD-PBE0, 10% in r²SCAN and 14% in HISS.", "lab_check": "We found no measured barrier or rate that is known to be this defect's, so these values are unchecked. Models of films' anneals and transistors' drift that were built on like calculations have missed their tests against measurements.", "cell": {"atoms": "In24 Ga48 O108", "side_Å": 13.04, "film's_density_g/cm³": 5.82}, "site": "cell 5, site 87 (In2Ga2), an O that was chosen at random, apart from its cell's others", "charges": [{"charge": "+1", "start": {"vacant_O_site_in_the_perfect_film": {"its_metals_(and_how_many_O_each_has)": "Ga at 1.85 Å (4 O), In at 2.12 Å (5 O), In at 2.19 Å (6 O), Ga at 2.21 Å (5 O)", "Bader_charge_e": -1.31, "electron's_potential_energy_over_the_mean_at_O_eV": -0.64}, "hydrogen_is": "H on metal", "hydrogen": [{"nearest_O_Å": 2.678, "its_metals": "Ga at 1.63 Å (3 O), In at 2.22 Å (4 O), In at 2.31 Å (5 O)", "Bader_charge_e": -0.5}]}, "search": "36 relaxations at neighbouring places, 25 NEBs and 27 saddles", "hops": [{"hop": "from H on metal to a hydroxyl", "saddles_on_the_way": 1, "H_moves_Å": [2.86], "film's_change": {"furthest_move": "O by 0.64 Å", "move_over_0.5_Å": "3 O and 2 Ga", "bonds_broken": "2 In–O and 3 Ga–O", "bonds_made": "2 In–O and 3 Ga–O"}, "saddle": {"its_unstable_mode_moves_most": "H", "hydrogen": [{"nearest_O_Å": 1.42, "next_O_Å": 2.78, "between_those_O_Å": 3.81, "nearest_O's_metals": "In at 2.09 Å (5 O), In at 2.17 Å (5 O)", "its_metals": "Ga at 1.81 Å (3 O), In at 2.13 Å (4 O), In at 2.30 Å (5 O)", "Bader_charge_e": -0.11}], "atoms_within_3.5_Å_of_the_moving_H_xyz": "H 0.00 0.00 0.00; O 0.36 -1.27 0.51; Ga -0.68 1.67 -0.07; In 0.15 -0.49 -2.06; In 2.24 -0.21 0.47; In -0.94 -1.51 2.13; O -2.52 1.18 0.02; O -1.27 0.51 2.48; O -1.90 -0.90 -1.92; O 0.29 2.62 1.23; O 1.63 0.43 2.46; Ga -2.92 -0.57 -0.41; O 2.38 -1.01 -1.53; Ga 0.20 1.69 2.86; O 0.85 1.28 -2.97; O 3.07 1.54 -0.46; O -2.87 -1.63 1.09", "imaginary_wavenumber_cm⁻¹": 1198}, "end": {"hydrogen_is": "a hydroxyl", "hydrogen": [{"nearest_O_Å": 0.985, "next_O_Å": 1.85, "between_those_O_Å": 2.77, "nearest_O's_metals": "In at 2.13 Å (5 O), In at 2.29 Å (5 O)", "Bader_charge_e": 0.6}], "trapped_electrons": {"of_the_highest_filled_level": "Ga with 3 O has 21% (and gains 0.72 e), In with 4 O has 13% (and gains 0.43 e)", "closest_of_those_metals": "Ga–In at 2.76 Å, against 3.46 in the perfect film"}}, "end_over_the_start_eV": {"r²SCAN": -0.12, "HSE06": -0.31, "DD-PBE0": -0.31, "HISS": -0.36}, "barrier_eV": {"r²SCAN": 1.43, "HSE06": 1.49, "DD-PBE0": 1.55, "HISS": 1.77}, "barrier's_range_across_methods": {"eV": 0.33, "percent_of_their_mean": 21}, "zero-point_change_eV": -0.1, "rates": {"100 °C": {"prefactor_THz": 1100.0, "log10_of_the_rate_per_second": {"r²SCAN": -4.3, "HSE06": -5.1, "DD-PBE0": -5.9, "HISS": -8.9}, "range_in_decades": 4.5, "H's_rate_over_D's": 3.3}, "250 °C": {"prefactor_THz": 380.0, "log10_of_the_rate_per_second": {"r²SCAN": 0.8, "HSE06": 0.2, "DD-PBE0": -0.4, "HISS": -2.5}, "range_in_decades": 3.2, "H's_rate_over_D's": 2.1}, "400 °C": {"prefactor_THz": 250.0, "log10_of_the_rate_per_second": {"r²SCAN": 3.7, "HSE06": 3.3, "DD-PBE0": 2.8, "HISS": 1.1}, "range_in_decades": 2.5, "H's_rate_over_D's": 1.7}}}, {"hop": "from H on metal to a hydroxyl", "saddles_on_the_way": 1, "H_moves_Å": [2.73], "film's_change": {"furthest_move": "In by 0.54 Å", "move_over_0.5_Å": "1 In", "bonds_made": "1 In–O and 1 Ga–O"}, "saddle": {"its_unstable_mode_moves_most": "H", "hydrogen": [{"nearest_O_Å": 1.292, "next_O_Å": 2.74, "between_those_O_Å": 2.69, "nearest_O's_metals": "Ga at 1.97 Å (4 O), Ga at 2.01 Å (5 O), In at 2.18 Å (4 O)", "Bader_charge_e": 0.1}], "atoms_within_3.5_Å_of_the_moving_H_xyz": "H 0.00 0.00 0.00; O 0.64 -0.32 -1.07; Ga -0.86 0.33 1.59; In -0.14 -2.19 -0.27; Ga 2.28 0.33 -0.19; O 1.74 2.06 -0.46; O -1.95 1.76 1.08; O -0.88 2.67 -1.30; O 1.80 -2.48 0.49; O -2.54 -0.60 1.82; O -3.04 0.10 -1.04; Ga 1.59 -0.07 -2.83; O 2.92 -0.02 1.47; O -0.03 1.11 3.09; Ga 0.85 2.48 -2.10; O -2.13 -2.68 -0.07; In -2.11 1.41 -2.38; O -0.09 1.17 -3.28; In 1.91 -1.70 2.39", "imaginary_wavenumber_cm⁻¹": 1264}, "end": {"hydrogen_is": "a hydroxyl", "hydrogen": [{"nearest_O_Å": 0.977, "next_O_Å": 2.27, "between_those_O_Å": 3.13, "nearest_O's_metals": "Ga at 2.02 Å (4 O), Ga at 2.10 Å (5 O), In at 2.29 Å (4 O)", "Bader_charge_e": 0.59}], "trapped_electrons": {"of_the_highest_filled_level": "Ga with 3 O has 17% (and gains 0.63 e), In with 4 O has 14% (and gains 0.52 e)", "closest_of_those_metals": "Ga–In at 2.81 Å, against 3.46 in the perfect film"}}, "end_over_the_start_eV": {"r²SCAN": 0.13, "HSE06": 0.12, "DD-PBE0": 0.17, "HISS": 0.38}, "barrier_eV": {"r²SCAN": 1.44, "HSE06": 1.39, "DD-PBE0": 1.41, "HISS": 1.47}, "barrier's_range_across_methods": {"eV": 0.08, "percent_of_their_mean": 6}, "zero-point_change_eV": -0.04, "rates": {"100 °C": {"prefactor_THz": 16.0, "log10_of_the_rate_per_second": {"r²SCAN": -6.2, "HSE06": -5.5, "DD-PBE0": -5.8, "HISS": -6.6}, "range_in_decades": 1.1, "H's_rate_over_D's": 4.0}, "250 °C": {"prefactor_THz": 5.7, "log10_of_the_rate_per_second": {"r²SCAN": -1.1, "HSE06": -0.6, "DD-PBE0": -0.8, "HISS": -1.4}, "range_in_decades": 0.8, "H's_rate_over_D's": 2.2}, "400 °C": {"prefactor_THz": 4.0, "log10_of_the_rate_per_second": {"r²SCAN": 1.8, "HSE06": 2.2, "DD-PBE0": 2.1, "HISS": 1.6}, "range_in_decades": 0.6, "H's_rate_over_D's": 1.8}}}, {"hop": "from H on metal to a hydroxyl", "saddles_on_the_way": 1, "H_moves_Å": [2.95], "film's_change": {"furthest_move": "In by 0.78 Å", "move_over_0.5_Å": "1 In, 1 Ga and 1 O", "bonds_broken": "1 In–O and 1 Ga–O", "bonds_made": "2 In–O"}, "saddle": {"its_unstable_mode_moves_most": "H", "hydrogen": [{"nearest_O_Å": 1.023, "next_O_Å": 2.59, "between_those_O_Å": 2.65, "nearest_O's_metals": "In at 2.16 Å (5 O), Ga at 2.26 Å (5 O), In at 2.34 Å (5 O)", "Bader_charge_e": 0.4}], "atoms_within_3.5_Å_of_the_moving_H_xyz": "H 0.00 0.00 0.00; O 0.79 -0.53 -0.38; In 1.26 -0.13 1.68; In -1.05 -0.60 -1.82; Ga -1.31 1.54 0.90; Ga 1.51 1.47 -1.14; O 0.02 1.05 -2.36; O 2.33 1.36 0.59; O -0.07 -1.90 2.31; O -2.76 -1.34 -0.92; O -0.04 -2.26 -2.37; O -3.12 0.73 1.06; Ga 1.26 -2.98 -1.20", "imaginary_wavenumber_cm⁻¹": 64}, "end": {"hydrogen_is": "a hydroxyl", "hydrogen": [{"nearest_O_Å": 0.972, "next_O_Å": 2.15, "between_those_O_Å": 3.08, "nearest_O's_metals": "Ga at 2.01 Å (5 O), In at 2.27 Å (5 O), In at 2.48 Å (6 O)", "Bader_charge_e": 0.56}], "trapped_electrons": {"of_the_highest_filled_level": "Ga with 3 O has 24% (and gains 0.82 e), In with 5 O has 12% (and gains 0.33 e)", "closest_of_those_metals": "Ga–In at 2.84 Å, against 3.54 in the perfect film"}}, "end_over_the_start_eV": {"r²SCAN": 0.31, "HSE06": 0.19, "DD-PBE0": 0.19, "HISS": 0.19}, "barrier_eV": {"r²SCAN": 1.59, "HSE06": 1.5, "DD-PBE0": 1.52, "HISS": 1.61}, "barrier's_range_across_methods": {"eV": 0.11, "percent_of_their_mean": 7}, "zero-point_change_eV": 0.08, "rates": {"100 °C": {"prefactor_THz": 2.6, "log10_of_the_rate_per_second": {"r²SCAN": -9.0, "HSE06": -7.9, "DD-PBE0": -8.2, "HISS": -9.3}, "range_in_decades": 1.4, "H's_rate_over_D's": 0.5}, "250 °C": {"prefactor_THz": 5.5, "log10_of_the_rate_per_second": {"r²SCAN": -2.5, "HSE06": -1.7, "DD-PBE0": -1.9, "HISS": -2.7}, "range_in_decades": 1.0, "H's_rate_over_D's": 0.6}, "400 °C": {"prefactor_THz": 8.2, "log10_of_the_rate_per_second": {"r²SCAN": 1.0, "HSE06": 1.7, "DD-PBE0": 1.5, "HISS": 0.9}, "range_in_decades": 0.8, "H's_rate_over_D's": 0.7}}}], "notes": ["At the start, relaxing in HSE06 led to another structure, with a move of 0.5 Å, so that has no value."]}], "note_on_the_runs": "A run of rough relaxations has up to four, with the time of all and the steps of the longest.", "run_times": ["rough r²SCAN relaxations of a search, in our DFT code, 9 runs (180 atoms): 585 to 1,214 s each on 4 vCPUs (AMD EPYC, Intel Xeon).", "rough r²SCAN bands, with their saddles and descents, in our DFT code, 17 runs (180 atoms): 105 to 2,881 s each on 8 vCPUs (AMD EPYC, Intel Xeon).", "rough r²SCAN bands, with their saddles and descents, in our DFT code, 8 runs (180 atoms): 327 to 5,677 s each on 4 vCPUs (AMD EPYC, Intel Xeon).", "r²SCAN saddle search and single point, in our DFT code, 3 runs (180 atoms): 230 to 313 s each on 8 vCPUs (AMD EPYC).", "single points in HSE06, DD-PBE0, HISS, with the search for lower states, in our DFT code, 6 runs (180 atoms): 43 to 61 s each on one H100.", "HSE06 saddle search and single point, in our DFT code, 3 runs (180 atoms): 41 to 75 s each on one H100.", "r²SCAN relaxation and single point, in our DFT code, 3 runs (180 atoms): 249 to 488 s each on 8 vCPUs (AMD EPYC, Intel Xeon).", "HSE06 relaxation and single point, in our DFT code, 3 runs (180 atoms): 26 to 38 s each on one H100.", "the whole cell's rough r²SCAN force constants, by finite differences, in our DFT code, 4 runs (180 atoms): 215 to 245 s each on one H100."]}